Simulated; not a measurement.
{"material": "P2₁3 RhSi(100) on Pnma Sr₃SiO(010)", "family": "metals on semiconductors and insulators", "design": {"substrate": "Sr3SiO", "film": "RhSi", "fit": 1}, "method": "One abrupt interface between two stoichiometric slabs in vacuum, at 0 K, with the film strained to the substrate. Indices are on the axes of each space group's standard setting. Each crystal was relaxed beforehand in r²SCAN+rVV10 in VASP. The learned potential PET-MAD ranked its faces and endings, and with D3 chose the arrangement, and but for magnetic metals and some other magnets set the film's thinning and inner displacements and each slab's far face, which DFT holds as they are. r²SCAN+rVV10 in our DFT code (PAW, 480 eV, dipole correction) relaxed up to 6 Å on each side of the interface, and the same atoms of each slab alone, for up to three pairs of endings. The values are those of the pair with the highest work of separation less the cost of its two cuts, which is the potential's less what the bare slabs gain in DFT. Band edges are those of the unstrained bulk crystals in HSE06, plus any spin–orbit shift from r²SCAN in VASP, lined up by the atoms' potentials in each slab's middle, and followed to the interface along any field there.", "check_against_measurements": {"summary": "The barriers were compared with published measurements on 249 pairs, whatever face was measured and with a pair's two barriers related by its measured gap, and were 0.45 eV off for electrons and 0.53 for holes (root mean square), with the largest misses on wide gaps. Their differences between two substrates under one metal beat predicting none, though for electrons only narrowly without the gaps of over 5 eV, but those between two metals on one substrate didn't: they were 0.44 eV off against 0.38, though 70% of those measured at 0.2 eV or more had the right sign. The works were compared with those of 62 pairs, mostly from liquid drops on ceramics or glass and then raised by 28% (the median by which the solid metals' calculated surface energies exceed their liquids' measured surface tensions), and were 0.76 J/m² too high on average, most of all on nitrides, SiC and diamond, and their differences were worse than predicting none (1.04 against 0.54 J/m²). The dipole is unchecked. Where two metals' barriers were calculated to differ by 0.65 eV or more, the measured difference was typically a third of that, so a ranking of metals is the calculation's, and may not hold in real contacts. The 25 electron barriers that were calculated at 0.6 eV or less, with 1.5 eV or more for holes, were 0.5 eV too low on average. About a fifth of the library was added after this comparison: most of its magnets, ordered alloys and semimetals, every crystal of over 24 atoms, and those with Pr, Nd or a noble gas. Eleven electron barriers with those metals, seven of them Cr's, were then 0.77 eV off, or 0.43 without Cr on BN, which was 2.2 eV too low. Three more were stopped unfinished.", "properties": {"electron barrier": {"bar": "missed, with an error in a change of substrate of 0.63 eV, against a bar of 0.40 and 1.31 for predicting no change", "least_change_taken_as_resolved": "0.65 eV"}, "hole barrier": {"bar": "missed, with an error in a change of substrate of 0.80 eV, against a bar of 0.40 and 1.71 for predicting no change", "least_change_taken_as_resolved": "0.8 eV"}}, "failed": {"a barrier's change between two metals on one substrate": "an error of 0.44 eV, against a bar of 0.40 and 0.38 for predicting no change", "work of separation": "an error in a change of 1.04 J/m², against a bar of 0.45 and 0.54 for predicting no change"}}, "known_limit": "Against measurements of liquid metals on crystals with a gap, this method's works of separation did worse than predicting no change. They are those of ideal, clean faces, and can be many times the measured ones, above all on diamond, SiC and nitrides.", "warnings": ["Nothing tests how far the two crystals would react in time, or whether this interface could be grown. Other faces, endings or oxygen contents can give very different values."], "caution": "Some of these results are doubtful; see the notes after them.", "substrate": {"formula": "Sr3SiO", "space_group": "Pnma", "lattice_lengths_A": [7.107, 10.057, 7.12], "face": "(010)", "cells_in_the_ending": 1, "outer_planes_before_relaxing": "Sr₂O, Sr₂Si₂ at 2.5 Å (the cut goes through a plane of Sr₄O₂, and leaves it partly filled, with Sr₂O)", "on_the_relaxed_bare_face": "each element's outermost atom lies at a depth of 0.0 Å for Sr, 0.1 Å for O and 2.3 Å for Si", "hse06_gap_eV": 0.68, "r2scan_rvv10_gap_without_spin_orbit_coupling_eV": 0.47, "spin_orbit_coupling_included": true, "bare_ionisation_energy_eV": 2.14, "bare_electron_affinity_eV": 1.46}, "film": {"formula": "RhSi", "space_group": "P2_13", "lattice_lengths_A": [4.678, 4.678, 4.678], "face": "(100)", "cells_in_the_ending": 1, "outer_planes_before_relaxing": "RhSi, RhSi at 0.9 Å, RhSi at 2.3 Å", "on_the_relaxed_bare_face": "each element's outermost atom lies at a depth of 0.0 Å for Rh and 0.0 Å for Si", "note": "The lattice lengths are the unstrained crystal's, and the bare levels the strained film's.", "bare_work_function_eV": 4.61}, "fit": "5 cells of RhSi(100) on 2 of Sr₃SiO(010), with [012] along [10-1], in 101.2 Å² and 200 atoms; the film is strained by −3.7% and −3.9% in the plane and +6.3% along its normal", "values": {"electron_barrier_eV": 0.74, "hole_barrier_eV": -0.05, "work_of_separation_J_per_m2": 1.51, "shortest_distance_across_A": 1.7, "interface_dipole_eV": 2.42}, "standard_errors": {"electron_barrier_eV": 0.2, "hole_barrier_eV": 0.2, "interface_dipole_eV": 0.2}, "definitions": {"electron_barrier_eV": "The substrate's conduction edge less the Fermi level.", "hole_barrier_eV": "The Fermi level less the substrate's valence edge.", "work_of_separation_J_per_m2": "The energy to part the interface into two relaxed slabs, with the film still strained.", "shortest_distance_across_A": "The shortest distance between an atom of the substrate and one of the film.", "interface_dipole_eV": "How far joining raises the film's levels against the substrate's, from where a common vacuum level puts them.", "standard_errors": "Rough allowances for tied endings, a field in a slab, charge in r²SCAN's bands or a semimetal's gap on the k-mesh. They aren't statistical, and leave out the method's own error."}, "search": ["the learned potential PET-MAD, with D3's dispersion, relaxed 32 placings, and has a work of separation of 1.64 J/m² for this one", "Sr₃SiO ends, before relaxing and in one cell of its face, in Sr₂O, Sr₂Si₂ at 2.5 Å (the cut goes through a plane of Sr₄O₂, and leaves it partly filled, with Sr₂O)", "RhSi ends, before relaxing and in one cell of its face, in RhSi, RhSi at 0.9 Å, RhSi at 2.3 Å", "RhSi is chiral, and the search may have laid it in either hand"], "other_endings": [], "bonding": "shortest distance across 1.70 Å (Si–O, the film's atom first); contacts within 1.17 times their covalent radii and 0.7 Å of both atoms' shortest: Si–O 1.0 per nm² at 1.70 Å, Rh–O 1.0 per nm² at 2.15 Å, Si–Sr 5.9 per nm² at 3.07–3.39 Å, Rh–Sr 8.9 per nm² at 3.10–3.74 Å", "structure": {"cell_A": [[7.107, 7.12, 0.0], [-7.107, 7.12, 0.0], [0.0, 0.0, 51.2]], "symbols": "O Sr Sr Sr Sr Si Si Sr Sr O O Sr Sr Sr Sr Si Si Sr Sr O O Sr Sr Sr Sr Si Si Sr Sr O O Sr Sr Sr Sr Si Si Sr Sr O O Sr Sr Sr Sr Si Si Sr Sr O O Sr Sr Sr Sr Si Si Sr Sr O O Sr Sr Sr Sr Si Si Sr Sr O O Sr Sr Sr Sr Si Si Sr Sr O O Sr Sr Sr Sr Si Si Sr Sr O O Sr Sr Sr Sr Si Si Sr Sr O Rh Si Si Rh Rh Si Si Rh Rh Si Si Rh Rh Si Si Rh Rh Si Si Rh Rh Si Si Rh Rh Si Si Rh Rh Si Si Rh Rh Si Si Rh Rh Si Si Rh Rh Si Si Rh Rh Si Si Rh Rh Si Si Rh Rh Si Si Rh Rh Si Si Rh Rh Si Si Rh Rh Si Si Rh Rh Si Si Rh Rh Si Si Rh Rh Si Si Rh Rh Si Si Rh Rh Si Si Rh Rh Si Si Rh Rh Si Si Rh Rh Si Si Rh", "substrate_atoms": 100, "positions_from_the_learned_potential_A": [[3.63, 3.91, 6.82], [2.03, 5.37, 7.07], [-1.62, 12.12, 7.02], [-0.09, 7.72, 9.13], [-3.64, 9.92, 8.86], [3.83, 6.9, 9.16], [0.22, 3.66, 9.19], [-1.59, 12.23, 11.28], [1.99, 5.5, 11.27], [0.02, 0.05, 11.6], [-3.54, 10.63, 11.67], [1.6, 1.99, 11.95], [-1.99, 8.7, 11.94], [0.04, 6.72, 14.14], [3.6, 3.96, 14.14], [-3.67, 7.15, 14.14], [-0.12, 10.66, 14.14], [-1.95, 8.72, 16.37], [1.6, 1.96, 16.37], [3.55, 3.56, 16.66], [0.0, 0.0, 16.66], [1.95, 5.52, 16.95], [-1.6, 12.28, 16.95], [-0.04, 7.52, 19.17], [-3.6, 10.28, 19.17], [3.67, 7.1, 19.17], [0.12, 3.58, 19.17], [-1.6, 12.28, 21.4], [1.95, 5.52, 21.4], [0.0, 0.0, 21.69], [3.55, 3.56, 21.69], [1.6, 1.96, 21.98], [-1.95, 8.72, 21.98], [0.04, 6.72, 24.2], [3.6, 3.96, 24.2], [-3.67, 7.15, 24.2], [-0.12, 10.66, 24.2], [-1.9, 8.79, 26.71], [1.63, 1.85, 26.4], [3.51, 3.54, 26.68], [-0.01, 14.2, 26.76], [1.85, 5.42, 26.83], [-1.66, 12.28, 27.08], [0.48, 7.51, 29.34], [2.93, 3.22, 29.36], [3.59, 7.12, 28.78], [-0.08, 3.42, 28.76], [-1.88, 9.18, 31.55], [3.84, 5.96, 31.61], [3.54, 3.64, 31.55], [-3.48, 3.91, 6.82], [-5.08, 5.37, 7.07], [-1.62, 5.0, 7.02], [-0.09, 0.6, 9.13], [3.47, 9.92, 8.86], [-3.28, 6.9, 9.16], [0.22, 10.78, 9.19], [-1.59, 5.11, 11.28], [-5.12, 5.5, 11.27], [0.02, 7.17, 11.6], [3.57, 10.63, 11.67], [1.6, 9.11, 11.95], [5.12, 8.7, 11.94], [0.04, 13.84, 14.14], [-3.51, 3.96, 14.14], [3.44, 7.15, 14.14], [-0.12, 3.54, 14.14], [5.15, 8.72, 16.37], [1.6, 9.08, 16.37], [3.55, 10.68, 16.66], [0.0, 7.12, 16.66], [-5.15, 5.52, 16.95], [-1.6, 5.16, 16.95], [-0.04, 0.4, 19.17], [3.51, 10.28, 19.17], [-3.44, 7.1, 19.17], [0.12, 10.71, 19.17], [-1.6, 5.16, 21.4], [-5.15, 5.52, 21.4], [0.0, 7.12, 21.69], [3.55, 10.68, 21.69], [1.6, 9.08, 21.98], [5.15, 8.72, 21.98], [0.04, 13.84, 24.2], [-3.51, 3.96, 24.2], [3.44, 7.15, 24.2], [-0.12, 3.54, 24.2], [5.2, 8.8, 26.44], [1.68, 9.07, 26.44], [-3.56, 3.59, 26.67], [0.04, 7.15, 26.75], [-5.2, 5.45, 27.17], [-1.73, 5.3, 27.06], [-0.22, 0.41, 29.36], [3.68, 10.11, 29.47], [-3.4, 7.13, 29.24], [0.19, 10.7, 29.2], [-0.78, 4.62, 31.5], [-5.01, 5.34, 31.51], [-3.13, 3.75, 31.76], [-0.68, 4.46, 44.38], [0.8, 2.59, 44.38], [1.43, 5.12, 43.69], [-1.34, 1.87, 43.45], [-0.28, 5.96, 42.01], [-0.41, 3.59, 42.02], [-2.43, 5.28, 41.14], [1.72, 4.24, 41.02], [-0.73, 4.46, 39.61], [0.84, 2.55, 39.52], [1.43, 5.13, 38.7], [-1.3, 1.9, 38.6], [-0.24, 5.92, 37.16], [-0.42, 3.57, 37.01], [-2.45, 5.29, 36.17], [1.72, 4.19, 36.05], [-0.75, 4.48, 34.67], [0.87, 2.59, 34.36], [1.42, 5.23, 33.85], [-1.32, 1.88, 33.76], [2.16, 10.15, 44.38], [3.65, 8.29, 44.38], [-2.84, 3.69, 43.69], [1.51, 7.56, 43.45], [2.56, 11.66, 42.01], [2.43, 9.29, 42.02], [0.41, 10.97, 41.14], [-2.54, 2.81, 41.02], [2.11, 10.16, 39.61], [3.68, 8.24, 39.52], [-2.83, 3.69, 38.66], [1.54, 7.6, 38.58], [2.55, 11.65, 37.16], [2.43, 9.27, 37.04], [0.4, 10.98, 36.2], [-2.55, 2.82, 36.18], [2.19, 10.14, 34.7], [3.66, 8.29, 34.38], [-2.94, 3.72, 33.43], [1.5, 7.57, 33.56], [-6.37, 7.3, 44.38], [-4.88, 5.44, 44.38], [-4.26, 7.97, 43.69], [0.09, 11.84, 43.45], [1.14, 1.69, 42.01], [-6.1, 6.44, 42.02], [6.09, 8.13, 41.14], [-3.96, 7.09, 41.02], [-6.42, 7.31, 39.61], [-4.85, 5.39, 39.52], [-4.24, 7.97, 38.68], [0.13, 11.87, 38.59], [1.13, 1.69, 37.2], [-6.11, 6.46, 37.09], [-1.02, 1.05, 36.18], [-3.97, 7.13, 36.23], [-6.33, 7.35, 34.75], [-4.81, 5.38, 34.64], [-4.24, 8.07, 33.83], [0.09, 11.84, 33.81], [3.58, 5.88, 44.38], [-2.04, 11.13, 44.38], [5.69, 6.54, 43.69], [2.93, 3.29, 43.45], [3.98, 7.38, 42.01], [3.85, 5.02, 42.02], [1.83, 6.7, 41.14], [-1.12, 12.78, 41.02], [3.53, 5.88, 39.61], [-2.0, 11.09, 39.52], [5.7, 6.55, 38.69], [2.97, 3.35, 38.57], [3.99, 7.38, 37.2], [3.84, 5.01, 37.06], [1.83, 6.71, 36.22], [-1.13, 12.82, 36.19], [3.55, 5.95, 34.77], [-2.05, 11.14, 34.51], [5.77, 6.64, 33.9], [2.93, 3.4, 33.54], [-2.11, 8.73, 44.38], [-0.62, 6.86, 44.38], [0.01, 9.39, 43.69], [-2.76, 6.14, 43.45], [-1.7, 10.23, 42.01], [-1.83, 7.87, 42.02], [-3.86, 9.55, 41.14], [0.3, 8.51, 41.02], [-2.15, 8.73, 39.61], [-0.58, 6.82, 39.52], [0.02, 9.4, 38.7], [-2.7, 6.15, 38.58], [-1.67, 10.22, 37.19], [-1.8, 7.84, 37.08], [-3.86, 9.56, 36.24], [0.3, 8.49, 36.13], [-2.14, 8.8, 34.77], [-0.58, 6.87, 34.34], [0.07, 9.46, 33.87], [-2.78, 6.21, 33.81]], "relaxed_positions_A": [[3.63, 3.91, 6.82], [2.03, 5.37, 7.07], [-1.62, 12.12, 7.02], [-0.09, 7.72, 9.13], [-3.64, 9.92, 8.86], [3.83, 6.9, 9.16], [0.22, 3.66, 9.19], [-1.59, 12.23, 11.28], [1.99, 5.5, 11.27], [0.02, 0.05, 11.6], [-3.54, 10.63, 11.67], [1.6, 1.99, 11.95], [-1.99, 8.7, 11.94], [0.04, 6.72, 14.14], [3.6, 3.96, 14.14], [-3.67, 7.15, 14.14], [-0.12, 10.66, 14.14], [-1.95, 8.72, 16.37], [1.6, 1.96, 16.37], [3.55, 3.56, 16.66], [0.0, 0.0, 16.66], [1.95, 5.52, 16.95], [-1.6, 12.28, 16.95], [-0.04, 7.52, 19.17], [-3.6, 10.28, 19.17], [3.67, 7.1, 19.17], [0.12, 3.58, 19.17], [-1.6, 12.28, 21.4], [1.95, 5.52, 21.4], [0.0, 0.0, 21.69], [3.55, 3.56, 21.69], [1.6, 1.96, 21.98], [-1.95, 8.72, 21.98], [0.04, 6.72, 24.2], [3.6, 3.96, 24.2], [-3.67, 7.15, 24.2], [-0.12, 10.66, 24.2], [-1.86, 8.84, 26.65], [1.68, 1.8, 26.4], [3.5, 3.52, 26.68], [-0.01, 14.19, 26.76], [1.78, 5.36, 26.79], [-1.72, 12.32, 27.01], [0.4, 7.47, 29.28], [2.96, 3.24, 29.31], [3.55, 7.11, 28.69], [-0.09, 3.41, 28.71], [-1.95, 9.14, 31.55], [3.72, 5.98, 31.57], [3.52, 3.66, 31.51], [-3.48, 3.91, 6.82], [-5.08, 5.37, 7.07], [-1.62, 5.0, 7.02], [-0.09, 0.6, 9.13], [3.47, 9.92, 8.86], [-3.28, 6.9, 9.16], [0.22, 10.78, 9.19], [-1.59, 5.11, 11.28], [-5.12, 5.5, 11.27], [0.02, 7.17, 11.6], [3.57, 10.63, 11.67], [1.6, 9.11, 11.95], [5.12, 8.7, 11.94], [0.04, 13.84, 14.14], [-3.51, 3.96, 14.14], [3.44, 7.15, 14.14], [-0.12, 3.54, 14.14], [5.15, 8.72, 16.37], [1.6, 9.08, 16.37], [3.55, 10.68, 16.66], [0.0, 7.12, 16.66], [-5.15, 5.52, 16.95], [-1.6, 5.16, 16.95], [-0.04, 0.4, 19.17], [3.51, 10.28, 19.17], [-3.44, 7.1, 19.17], [0.12, 10.71, 19.17], [-1.6, 5.16, 21.4], [-5.15, 5.52, 21.4], [0.0, 7.12, 21.69], [3.55, 10.68, 21.69], [1.6, 9.08, 21.98], [5.15, 8.72, 21.98], [0.04, 13.84, 24.2], [-3.51, 3.96, 24.2], [3.44, 7.15, 24.2], [-0.12, 3.54, 24.2], [5.25, 8.84, 26.44], [1.73, 9.01, 26.43], [-3.57, 3.58, 26.68], [0.01, 7.14, 26.75], [-5.25, 5.4, 27.12], [-1.78, 5.32, 27.02], [-0.21, 0.36, 29.34], [3.66, 10.1, 29.47], [-3.4, 7.09, 29.24], [0.13, 10.7, 29.14], [-0.78, 4.58, 31.47], [-5.02, 5.3, 31.48], [-3.11, 3.76, 31.8], [-0.65, 4.45, 44.38], [0.83, 2.59, 44.37], [1.46, 5.12, 43.68], [-1.31, 1.86, 43.44], [-0.25, 5.96, 42.0], [-0.38, 3.59, 42.01], [-2.4, 5.27, 41.13], [1.75, 4.23, 41.01], [-0.7, 4.46, 39.6], [0.87, 2.54, 39.51], [1.46, 5.13, 38.67], [-1.27, 1.89, 38.59], [-0.22, 5.95, 37.14], [-0.41, 3.6, 37.01], [-2.43, 5.32, 36.15], [1.72, 4.25, 36.02], [-0.77, 4.51, 34.64], [0.83, 2.62, 34.38], [1.42, 5.26, 33.8], [-1.32, 1.88, 33.75], [2.19, 10.15, 44.38], [3.68, 8.28, 44.37], [-2.81, 3.69, 43.68], [1.54, 7.56, 43.44], [2.59, 11.65, 42.0], [2.46, 9.29, 42.01], [0.44, 10.97, 41.13], [-2.51, 2.81, 41.01], [2.14, 10.15, 39.6], [3.71, 8.24, 39.51], [-2.8, 3.7, 38.64], [1.57, 7.59, 38.58], [2.57, 11.68, 37.11], [2.44, 9.3, 37.05], [0.41, 11.0, 36.16], [-2.53, 2.86, 36.15], [2.19, 10.15, 34.7], [3.67, 8.28, 34.48], [-2.91, 3.76, 33.48], [1.52, 7.59, 33.57], [-6.34, 7.3, 44.38], [-4.85, 5.44, 44.37], [-4.23, 7.96, 43.68], [0.12, 11.83, 43.44], [1.17, 1.68, 42.0], [-6.07, 6.44, 42.01], [6.12, 8.12, 41.13], [-3.93, 7.08, 41.01], [-6.39, 7.3, 39.6], [-4.82, 5.39, 39.51], [-4.22, 7.98, 38.66], [0.16, 11.85, 38.58], [1.16, 1.73, 37.16], [-6.09, 6.47, 37.08], [-1.01, 1.06, 36.17], [-3.95, 7.17, 36.18], [-6.33, 7.36, 34.73], [-4.83, 5.39, 34.66], [-4.24, 8.12, 33.83], [0.09, 11.85, 33.78], [3.61, 5.88, 44.38], [-2.01, 11.13, 44.37], [5.72, 6.54, 43.68], [2.96, 3.29, 43.44], [4.01, 7.38, 42.0], [3.88, 5.01, 42.01], [1.86, 6.7, 41.13], [-1.09, 12.78, 41.01], [3.56, 5.88, 39.6], [-1.97, 11.09, 39.51], [5.73, 6.55, 38.66], [2.99, 3.32, 38.57], [4.0, 7.41, 37.16], [3.85, 5.03, 37.06], [1.84, 6.74, 36.19], [-1.11, 12.86, 36.17], [3.57, 5.94, 34.74], [-2.03, 11.15, 34.56], [5.78, 6.64, 33.85], [2.92, 3.4, 33.56], [-2.08, 8.73, 44.38], [-0.59, 6.86, 44.37], [0.04, 9.39, 43.68], [-2.73, 6.14, 43.44], [-1.67, 10.23, 42.0], [-1.8, 7.86, 42.01], [-3.83, 9.55, 41.13], [0.33, 8.51, 41.01], [-2.12, 8.73, 39.6], [-0.55, 6.82, 39.51], [0.04, 9.4, 38.67], [-2.69, 6.14, 38.57], [-1.66, 10.25, 37.14], [-1.79, 7.86, 37.07], [-3.85, 9.6, 36.19], [0.32, 8.51, 36.1], [-2.12, 8.8, 34.74], [-0.59, 6.9, 34.32], [0.1, 9.48, 33.8], [-2.8, 6.25, 33.76]], "largest_force_eV_per_A": 0.04}, "notes_on_the_results": {"warnings": ["Alone, the slab of Sr₃SiO has states deep in its gap, as a face that isn't fully reconstructed does. Its bare levels, the dipole and the work may therefore be far from a real surface's, and so may the line-up where the crystals hardly bond.", "The Fermi level has reached r²SCAN's own valence band, whose carriers hold it back, so the barriers are less sure. The edges are read just behind the relaxed atoms.", "A negative barrier's size isn't reliable, since the edges were corrected after the charge had settled, and the k-mesh misses the band's extremum. It means that there is little or no barrier, and that the other is about the gap.", "The joined cell has rearranged, moving an atom of Sr in Sr₃SiO by 3.2 Å, and another search could end elsewhere.", "Alone, the slab of Sr₃SiO has rearranged, moving an atom of Sr by 2.8 Å, much as in the joined cell. Its bare levels are that slab's, and the work is measured against it."]}, "run_times": ["structure search with the learned potential PET-MAD and D3 (200 atoms): 499 s on 16 vCPUs (AMD EPYC).", "r²SCAN+rVV10 potentials and edges of a bulk crystal in our DFT code (20 atoms): 8 s on 16 vCPUs (AMD EPYC).", "HSE06 band edges of a bulk crystal in our DFT code (20 atoms): 11 s on 60 vCPUs (AMD EPYC).", "r²SCAN+rVV10 relaxation of a slab in our DFT code, 3 runs (100 to 200 atoms): 128 to 755 s each on 16 vCPUs (AMD EPYC).", "r²SCAN+rVV10 single point of a slab in our DFT code (200 atoms): 422 s on 60 vCPUs (Intel Xeon).", "r²SCAN+rVV10 single point of a slab in our DFT code (100 atoms): 1,080 s on 16 vCPUs (Intel Xeon).", "r²SCAN+rVV10 single point of a slab in our DFT code (100 atoms): 105 s on 16 vCPUs (AMD EPYC)."]}